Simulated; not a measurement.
{"series": "Wet etching of B(OH)₂–OSi(OH)₃ by H₃PO₄", "what_changes": "the number of explicit waters", "about": "These values are gathered from the members' own records, and the series may have further members that aren't given here. A pair of members is compared in the methods that have both. The methods disagree on it if two put it in opposite orders, each by more than any stated margin, and it's otherwise too close to tell if one is within that margin. Signs are counted likewise. A percentage is null where the mean size is within the margin. Agreement between methods doesn't show that they're right.", "quantities": [{"quantity": "the free-energy barrier at 25 °C, in kJ/mol, as the largest rise from the separate reactants, their complex or an intermediate", "methods_and_checks": ["Each cluster is a free molecule, whose name gives the bond that breaks after a dash, or as atoms 1 and 2 of its SMILES, and one step's rate isn't a film's etch rate. The functionals' values are def2-TZVPD single points by PySCF 2.15.1, in SMD water unless another continuum is named, on B3LYP-D4's structures, which a learned potential proposed, and with B3LYP-D4's vibrations. Any CCSD(T) is Psi4 1.11's DLPNO, with MP2's correction to the basis limit and ωB97M-V's solvation. The separate reactants are the cluster alone, and the etchant with its waters, each at 1 mol/L but for water, which is pure. Every method's barrier is along the path whose top is the lowest found by ωB97M-V, though it may start from a minimum beside that path, and every method's highest free energy is on that same path, which needn't be the lowest by the other methods. These calculations missed their check against measurements. ωB97M-V's barriers are 13 kJ/mol (17%) off on average for molecules in water, and order 49 of 53 clearly different pairs rightly, but its differences are about as far off as the measured ones are large. Against films' etch rates it's 27 kJ/mol (30%) off for Si, Ge and their compounds, and 44 (54%) too low for metals' oxides. It orders only 24 of 35 clear pairs of films rightly, and wrongly makes nitride faster than silica in dilute HF, and Ge slower than Si in H₂O₂."], "members": [{"member": "no further water molecules", "note": "Associative.", "ωB97M-V": 52.2, "PBE0-D3(BJ)": 51.8, "r²SCAN-D4": 50.0, "LC-ωPBE-D3(BJ)": 50.0, "CCSD(T)": 58.9, "ωB97M-V in C-PCM": 50.2}, {"member": "1 further water molecule", "note": "Associative.", "ωB97M-V": 49.8, "PBE0-D3(BJ)": 43.8, "r²SCAN-D4": 40.6, "LC-ωPBE-D3(BJ)": 45.4, "ωB97M-V in C-PCM": 53.8}, {"member": "2 further water molecules", "note": "Associative.", "ωB97M-V": 58.6, "PBE0-D3(BJ)": 55.7, "r²SCAN-D4": 52.7, "LC-ωPBE-D3(BJ)": 59.8, "ωB97M-V in C-PCM": 60.0}, {"member": "3 further water molecules", "note": "Associative.", "ωB97M-V": 51.5, "PBE0-D3(BJ)": 45.8, "r²SCAN-D4": 40.7, "LC-ωPBE-D3(BJ)": 48.9, "CCSD(T)": 62.5, "ωB97M-V in C-PCM": 47.0}, {"member": "4 further water molecules", "note": "Associative.", "ωB97M-V": 51.5, "PBE0-D3(BJ)": 51.6, "r²SCAN-D4": 46.8, "LC-ωPBE-D3(BJ)": 53.5, "ωB97M-V in C-PCM": 55.3}, {"member": "6 further water molecules", "note": "Associative.", "ωB97M-V": 54.2, "PBE0-D3(BJ)": 55.8, "r²SCAN-D4": 52.2, "LC-ωPBE-D3(BJ)": 58.7, "ωB97M-V in C-PCM": 56.7}], "agreement": {"margin": 4.0, "all methods": {"on_each_member's_sign": {"agree": 6, "disagree": 0}, "on_each_pair's_order": {"agree": 3, "disagree": 0, "too_close_to_tell": 12}}, "PBE0-D3(BJ) against ωB97M-V": {"on_each_member's_sign": {"agree": 6, "disagree": 0}, "on_each_pair's_order": {"agree": 4, "disagree": 0, "too_close_to_tell": 11}, "mean_difference": -2.22, "mean_absolute_difference_as_percent_of_the_mean_size": 5.3, "mean_absolute_difference_in_changes_between_members_as_percent_of_their_mean_size": null}, "r²SCAN-D4 against ωB97M-V": {"on_each_member's_sign": {"agree": 6, "disagree": 0}, "on_each_pair's_order": {"agree": 4, "disagree": 0, "too_close_to_tell": 11}, "mean_difference": -5.8, "mean_absolute_difference_as_percent_of_the_mean_size": 11.0, "mean_absolute_difference_in_changes_between_members_as_percent_of_their_mean_size": null}, "LC-ωPBE-D3(BJ) against ωB97M-V": {"on_each_member's_sign": {"agree": 6, "disagree": 0}, "on_each_pair's_order": {"agree": 5, "disagree": 0, "too_close_to_tell": 10}, "mean_difference": -0.25, "mean_absolute_difference_as_percent_of_the_mean_size": 5.3, "mean_absolute_difference_in_changes_between_members_as_percent_of_their_mean_size": null}, "ωB97M-V in C-PCM against ωB97M-V": {"on_each_member's_sign": {"agree": 6, "disagree": 0}, "on_each_pair's_order": {"agree": 4, "disagree": 0, "too_close_to_tell": 11}, "mean_difference": 0.867, "mean_absolute_difference_as_percent_of_the_mean_size": 5.7, "mean_absolute_difference_in_changes_between_members_as_percent_of_their_mean_size": null}, "CCSD(T) against ωB97M-V": {"on_each_member's_sign": {"agree": 2, "disagree": 0}, "on_each_pair's_order": {"agree": 0, "disagree": 0, "too_close_to_tell": 1}, "mean_difference": 8.85, "mean_absolute_difference_as_percent_of_the_mean_size": 17.1, "mean_absolute_difference_in_changes_between_members_as_percent_of_their_mean_size": null}}}, {"quantity": "the path's highest free energy above the separate reactants at 25 °C, in kJ/mol", "methods_and_checks": ["Each cluster is a free molecule, whose name gives the bond that breaks after a dash, or as atoms 1 and 2 of its SMILES, and one step's rate isn't a film's etch rate. The functionals' values are def2-TZVPD single points by PySCF 2.15.1, in SMD water unless another continuum is named, on B3LYP-D4's structures, which a learned potential proposed, and with B3LYP-D4's vibrations. Any CCSD(T) is Psi4 1.11's DLPNO, with MP2's correction to the basis limit and ωB97M-V's solvation. The separate reactants are the cluster alone, and the etchant with its waters, each at 1 mol/L but for water, which is pure. Every method's barrier is along the path whose top is the lowest found by ωB97M-V, though it may start from a minimum beside that path, and every method's highest free energy is on that same path, which needn't be the lowest by the other methods. These calculations missed their check against measurements. ωB97M-V's barriers are 13 kJ/mol (17%) off on average for molecules in water, and order 49 of 53 clearly different pairs rightly, but its differences are about as far off as the measured ones are large. Against films' etch rates it's 27 kJ/mol (30%) off for Si, Ge and their compounds, and 44 (54%) too low for metals' oxides. It orders only 24 of 35 clear pairs of films rightly, and wrongly makes nitride faster than silica in dilute HF, and Ge slower than Si in H₂O₂."], "members": [{"member": "no further water molecules", "ωB97M-V": 52.2, "PBE0-D3(BJ)": 50.0, "r²SCAN-D4": 48.6, "LC-ωPBE-D3(BJ)": 50.0, "CCSD(T)": 58.9, "ωB97M-V in C-PCM": 50.2}, {"member": "1 further water molecule", "ωB97M-V": 49.8, "PBE0-D3(BJ)": 43.6, "r²SCAN-D4": 39.6, "LC-ωPBE-D3(BJ)": 45.4, "ωB97M-V in C-PCM": 53.8}, {"member": "2 further water molecules", "ωB97M-V": 58.6, "PBE0-D3(BJ)": 55.7, "r²SCAN-D4": 52.7, "LC-ωPBE-D3(BJ)": 59.8, "ωB97M-V in C-PCM": 60.0}, {"member": "3 further water molecules", "ωB97M-V": 51.5, "PBE0-D3(BJ)": 45.8, "r²SCAN-D4": 40.7, "LC-ωPBE-D3(BJ)": 48.9, "CCSD(T)": 62.5, "ωB97M-V in C-PCM": 47.0}, {"member": "4 further water molecules", "ωB97M-V": 51.5, "PBE0-D3(BJ)": 51.6, "r²SCAN-D4": 46.8, "LC-ωPBE-D3(BJ)": 53.5, "ωB97M-V in C-PCM": 55.3}, {"member": "6 further water molecules", "ωB97M-V": 54.2, "PBE0-D3(BJ)": 55.8, "r²SCAN-D4": 51.1, "LC-ωPBE-D3(BJ)": 58.7, "ωB97M-V in C-PCM": 56.7}], "agreement": {"margin": 4.0, "all methods": {"on_each_member's_sign": {"agree": 6, "disagree": 0}, "on_each_pair's_order": {"agree": 4, "disagree": 0, "too_close_to_tell": 11}}, "PBE0-D3(BJ) against ωB97M-V": {"on_each_member's_sign": {"agree": 6, "disagree": 0}, "on_each_pair's_order": {"agree": 5, "disagree": 0, "too_close_to_tell": 10}, "mean_difference": -2.55, "mean_absolute_difference_as_percent_of_the_mean_size": 5.9, "mean_absolute_difference_in_changes_between_members_as_percent_of_their_mean_size": null}, "r²SCAN-D4 against ωB97M-V": {"on_each_member's_sign": {"agree": 6, "disagree": 0}, "on_each_pair's_order": {"agree": 5, "disagree": 0, "too_close_to_tell": 10}, "mean_difference": -6.38, "mean_absolute_difference_as_percent_of_the_mean_size": 12.1, "mean_absolute_difference_in_changes_between_members_as_percent_of_their_mean_size": null}, "LC-ωPBE-D3(BJ) against ωB97M-V": {"on_each_member's_sign": {"agree": 6, "disagree": 0}, "on_each_pair's_order": {"agree": 5, "disagree": 0, "too_close_to_tell": 10}, "mean_difference": -0.25, "mean_absolute_difference_as_percent_of_the_mean_size": 5.3, "mean_absolute_difference_in_changes_between_members_as_percent_of_their_mean_size": null}, "ωB97M-V in C-PCM against ωB97M-V": {"on_each_member's_sign": {"agree": 6, "disagree": 0}, "on_each_pair's_order": {"agree": 4, "disagree": 0, "too_close_to_tell": 11}, "mean_difference": 0.867, "mean_absolute_difference_as_percent_of_the_mean_size": 5.7, "mean_absolute_difference_in_changes_between_members_as_percent_of_their_mean_size": null}, "CCSD(T) against ωB97M-V": {"on_each_member's_sign": {"agree": 2, "disagree": 0}, "on_each_pair's_order": {"agree": 0, "disagree": 0, "too_close_to_tell": 1}, "mean_difference": 8.85, "mean_absolute_difference_as_percent_of_the_mean_size": 17.1, "mean_absolute_difference_in_changes_between_members_as_percent_of_their_mean_size": null}}}]}